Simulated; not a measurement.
{"series": "Clusters of 5 atoms on Ru(0001), with a quarter layer of O in hcp hollows (2×2)", "what_changes": "the metal", "about": "These values are gathered from the members' own records, and the series may have further members that aren't given here. A pair of members is compared in the methods that have both. The methods disagree on it if two put it in opposite orders, each by more than any stated margin, and it's otherwise too close to tell if one is within that margin. Signs are counted likewise. A percentage is null where the mean size is within the margin. Agreement between methods doesn't show that they're right.", "quantities": [{"quantity": "heaped less flat, for the whole cluster (positive if flat is lower), in eV", "methods_and_checks": ["Slab DFT in our DFT code, on the lowest flat and heaped clusters that a search with learned potentials and DFT found. Each semilocal method relaxed those, and any hybrid's or VASP's values are single points. A positive binding is a gain. One that breaks or much stretches a bond of the slab counts as reacted, and is used only where no other was found, or where most clusters react. A cluster is heaped if an atom sits on top of others, or stands over 1.2 Å above one and clearly further from the slab, so an upright one counts. Any other is called flat, and can be tilted, puckered or even three-dimensional. Either may be a saddle. This method missed our own marks against measurements. In r²SCAN+rVV10, dimers' binding on metals had a median error of 47% (0.09 eV; always guessing the measured median gives 34%), too strong in 6 of 14, with the right sign in 10 of 11 changes over 0.1 eV. Lone atoms' binding, nearly all on metals, had a median error of 26% (0.53 eV; always guessing the measured median gives 15%), too strong in 21 of 26, with the right sign in 48 of 62 changes over 0.1 eV. Whether the flat cluster of six is the lower gave the observed wetting in 50 of 59 pairs, and wrongly said 'wets' in 9 and 'does not wet' in 0, while guessing that metals alone are wetted gets 50. No nitride, silica or passivated face was among these. The search can miss a form's lowest cluster, and the slab, its mesh or a sheet's cell can be too small. A search of twice the effort from another seed, on 25 random pairs whose surface mostly stays intact, ended over 0.1 eV lower for 8 of 129 structures and as much higher for 1 (by at most 1.2 eV, or 11% of that one's binding against free atoms). It found 6 forms that the first hadn't, and missed 3. With a denser mesh (and a metal one layer thicker) or a wider sheet, the binding per atom of 12 clusters of four against free atoms moved by at most 0.09 eV (2%). Heaped less flat moved by at most 0.11 eV (10% of its mean size), but for one case whose new search missed the lowest heap, by 2.0 eV."], "members": [{"member": "Ag", "note": "Its own record lists doubts.", "r²SCAN+rVV10": 0.42, "RPBE": -0.03, "PBEsol": 0.35}, {"member": "Al", "note": "A reacted structure lies 4.3 eV lower in r²SCAN+rVV10. Its own record lists doubts.", "r²SCAN+rVV10": 1.08, "RPBE": 0.8, "PBEsol": 1.13}, {"member": "Au", "note": "Its own record lists doubts.", "r²SCAN+rVV10": 0.32, "RPBE": -0.14, "PBEsol": 0.26}, {"member": "Bi", "note": "Its own record lists doubts.", "r²SCAN+rVV10": 1.57, "RPBE": 1.07, "PBEsol": 1.53}, {"member": "Co", "note": "A reacted structure lies 1.1 eV lower in r²SCAN+rVV10. Its own record lists doubts.", "r²SCAN+rVV10": 0.29, "RPBE": 0.13}, {"member": "Cu", "note": "Its own record lists doubts.", "r²SCAN+rVV10": 0.61, "RPBE": 0.29, "PBEsol": 0.61}, {"member": "In", "note": "Its own record lists doubts.", "r²SCAN+rVV10": 0.75, "PBEsol": 0.69}, {"member": "Mn", "note": "A reacted structure lies 3.8 eV lower in r²SCAN+rVV10. Its own record lists doubts.", "r²SCAN+rVV10": 1.09, "PBEsol": 0.61}, {"member": "Mo", "note": "A reacted structure lies 6.7 eV lower in r²SCAN+rVV10. Its own record lists doubts.", "r²SCAN+rVV10": -1.13, "PBEsol": -1.0}, {"member": "Ni", "note": "A reacted structure lies 0.4 eV lower in r²SCAN+rVV10. Its own record lists doubts.", "r²SCAN+rVV10": 0.8, "RPBE": 0.63}, {"member": "Pd", "note": "A reacted structure lies 0.6 eV lower in r²SCAN+rVV10. Its own record lists doubts.", "r²SCAN+rVV10": 1.14, "RPBE": 0.72, "PBEsol": 1.04}, {"member": "Pt", "note": "A reacted structure lies 0.5 eV lower in r²SCAN+rVV10. Its own record lists doubts.", "r²SCAN+rVV10": 0.6, "RPBE": 0.18, "PBEsol": 0.48}, {"member": "Rh", "note": "A reacted structure lies 1.0 eV lower in r²SCAN+rVV10. Its own record lists doubts.", "r²SCAN+rVV10": 1.12, "PBEsol": 1.09}, {"member": "Sb", "note": "Its own record lists doubts.", "r²SCAN+rVV10": 1.98, "RPBE": 1.38, "PBEsol": 2.11}, {"member": "Sn", "note": "Its own record lists doubts.", "r²SCAN+rVV10": 1.77, "RPBE": 1.5, "PBEsol": 1.76}, {"member": "Zn", "note": "A reacted structure lies 0.7 eV lower in r²SCAN+rVV10. Its own record lists doubts.", "r²SCAN+rVV10": 0.73, "PBEsol": 0.71}], "agreement": {"margin": 0.05, "PBEsol against r²SCAN+rVV10": {"on_each_member's_sign": {"agree": 14, "disagree": 0}, "on_each_pair's_order": {"agree": 80, "disagree": 3, "too_close_to_tell": 8}, "mean_difference": -0.0486, "mean_absolute_difference_as_percent_of_the_mean_size": 9.1, "mean_absolute_difference_in_changes_between_members_as_percent_of_their_mean_size": 17.3}, "RPBE against r²SCAN+rVV10": {"on_each_member's_sign": {"agree": 9, "disagree": 1, "too_close_to_tell": 1}, "on_each_pair's_order": {"agree": 49, "disagree": 3, "too_close_to_tell": 3}, "mean_difference": -0.368, "mean_absolute_difference_as_percent_of_the_mean_size": 38.3, "mean_absolute_difference_in_changes_between_members_as_percent_of_their_mean_size": 23.5}}}, {"quantity": "binding per atom, against lone adatoms, in eV", "methods_and_checks": ["Slab DFT in our DFT code, on the lowest flat and heaped clusters that a search with learned potentials and DFT found. Each semilocal method relaxed those, and any hybrid's or VASP's values are single points. A positive binding is a gain. One that breaks or much stretches a bond of the slab counts as reacted, and is used only where no other was found, or where most clusters react. A cluster is heaped if an atom sits on top of others, or stands over 1.2 Å above one and clearly further from the slab, so an upright one counts. Any other is called flat, and can be tilted, puckered or even three-dimensional. Either may be a saddle. This method missed our own marks against measurements. In r²SCAN+rVV10, dimers' binding on metals had a median error of 47% (0.09 eV; always guessing the measured median gives 34%), too strong in 6 of 14, with the right sign in 10 of 11 changes over 0.1 eV. Lone atoms' binding, nearly all on metals, had a median error of 26% (0.53 eV; always guessing the measured median gives 15%), too strong in 21 of 26, with the right sign in 48 of 62 changes over 0.1 eV. Whether the flat cluster of six is the lower gave the observed wetting in 50 of 59 pairs, and wrongly said 'wets' in 9 and 'does not wet' in 0, while guessing that metals alone are wetted gets 50. No nitride, silica or passivated face was among these. The search can miss a form's lowest cluster, and the slab, its mesh or a sheet's cell can be too small. A search of twice the effort from another seed, on 25 random pairs whose surface mostly stays intact, ended over 0.1 eV lower for 8 of 129 structures and as much higher for 1 (by at most 1.2 eV, or 11% of that one's binding against free atoms). It found 6 forms that the first hadn't, and missed 3. With a denser mesh (and a metal one layer thicker) or a wider sheet, the binding per atom of 12 clusters of four against free atoms moved by at most 0.09 eV (2%). Heaped less flat moved by at most 0.11 eV (10% of its mean size), but for one case whose new search missed the lowest heap, by 2.0 eV."], "members": [{"member": "Ag", "note": "Its own record lists doubts.", "r²SCAN+rVV10": 0.19, "RPBE": 0.03, "PBEsol": 0.17}, {"member": "Al", "note": "A reacted structure lies 4.3 eV lower in r²SCAN+rVV10. Its own record lists doubts.", "r²SCAN+rVV10": 0.16, "RPBE": 0.15, "PBEsol": 0.18}, {"member": "Au", "note": "Its own record lists doubts.", "r²SCAN+rVV10": 0.2, "RPBE": 0.06, "PBEsol": 0.21}, {"member": "Bi", "note": "Its own record lists doubts.", "r²SCAN+rVV10": -0.24, "RPBE": -0.33, "PBEsol": -0.23}, {"member": "Co", "note": "A reacted structure lies 1.1 eV lower in r²SCAN+rVV10. Its own record lists doubts.", "r²SCAN+rVV10": 0.57, "RPBE": 0.64}, {"member": "Cu", "note": "Its own record lists doubts.", "r²SCAN+rVV10": 0.41, "RPBE": 0.21, "PBEsol": 0.36}, {"member": "In", "note": "Its own record lists doubts.", "r²SCAN+rVV10": 0.09, "PBEsol": 0.12}, {"member": "Mg", "note": "A reacted structure lies 4.4 eV lower in r²SCAN+rVV10. Its own record lists doubts.", "r²SCAN+rVV10": -0.06, "PBEsol": -0.06}, {"member": "Mn", "note": "A reacted structure lies 3.8 eV lower in r²SCAN+rVV10. Its own record lists doubts.", "r²SCAN+rVV10": 0.2, "RPBE": 0.29, "PBEsol": 0.38}, {"member": "Mo", "note": "A reacted structure lies 6.7 eV lower in r²SCAN+rVV10. Its own record lists doubts.", "r²SCAN+rVV10": 0.84, "PBEsol": 0.89}, {"member": "Ni", "note": "A reacted structure lies 0.4 eV lower in r²SCAN+rVV10. Its own record lists doubts.", "r²SCAN+rVV10": 0.64, "RPBE": 0.42}, {"member": "Pd", "note": "A reacted structure lies 0.6 eV lower in r²SCAN+rVV10. Its own record lists doubts.", "r²SCAN+rVV10": 0.23, "RPBE": 0.08, "PBEsol": 0.26}, {"member": "Pt", "note": "A reacted structure lies 0.5 eV lower in r²SCAN+rVV10. Its own record lists doubts.", "r²SCAN+rVV10": 0.4, "RPBE": 0.23, "PBEsol": 0.45}, {"member": "Rh", "note": "A reacted structure lies 1.0 eV lower in r²SCAN+rVV10. Its own record lists doubts.", "r²SCAN+rVV10": 0.64, "RPBE": 0.52, "PBEsol": 0.69}, {"member": "Sb", "note": "Its own record lists doubts.", "r²SCAN+rVV10": -0.25, "RPBE": -0.32, "PBEsol": -0.21}, {"member": "Sn", "note": "Its own record lists doubts.", "r²SCAN+rVV10": 0.05, "RPBE": -0.06, "PBEsol": 0.06}, {"member": "Zn", "note": "A reacted structure lies 0.7 eV lower in r²SCAN+rVV10. Its own record lists doubts.", "r²SCAN+rVV10": 0.25, "RPBE": 0.12, "PBEsol": 0.21}], "agreement": {"margin": 0.04, "PBEsol against r²SCAN+rVV10": {"on_each_member's_sign": {"agree": 15, "disagree": 0}, "on_each_pair's_order": {"agree": 87, "disagree": 1, "too_close_to_tell": 17}, "mean_difference": 0.0247, "mean_absolute_difference_as_percent_of_the_mean_size": 14.0, "mean_absolute_difference_in_changes_between_members_as_percent_of_their_mean_size": 16.5}, "RPBE against r²SCAN+rVV10": {"on_each_member's_sign": {"agree": 12, "disagree": 1, "too_close_to_tell": 1}, "on_each_pair's_order": {"agree": 71, "disagree": 6, "too_close_to_tell": 14}, "mean_difference": -0.101, "mean_absolute_difference_as_percent_of_the_mean_size": 39.1, "mean_absolute_difference_in_changes_between_members_as_percent_of_their_mean_size": 32.8}}}, {"quantity": "energy per atom over the bulk metal, in eV", "methods_and_checks": ["Slab DFT in our DFT code, on the lowest flat and heaped clusters that a search with learned potentials and DFT found. Each semilocal method relaxed those, and any hybrid's or VASP's values are single points. A positive binding is a gain. One that breaks or much stretches a bond of the slab counts as reacted, and is used only where no other was found, or where most clusters react. A cluster is heaped if an atom sits on top of others, or stands over 1.2 Å above one and clearly further from the slab, so an upright one counts. Any other is called flat, and can be tilted, puckered or even three-dimensional. Either may be a saddle. This method missed our own marks against measurements. In r²SCAN+rVV10, dimers' binding on metals had a median error of 47% (0.09 eV; always guessing the measured median gives 34%), too strong in 6 of 14, with the right sign in 10 of 11 changes over 0.1 eV. Lone atoms' binding, nearly all on metals, had a median error of 26% (0.53 eV; always guessing the measured median gives 15%), too strong in 21 of 26, with the right sign in 48 of 62 changes over 0.1 eV. Whether the flat cluster of six is the lower gave the observed wetting in 50 of 59 pairs, and wrongly said 'wets' in 9 and 'does not wet' in 0, while guessing that metals alone are wetted gets 50. No nitride, silica or passivated face was among these. The search can miss a form's lowest cluster, and the slab, its mesh or a sheet's cell can be too small. A search of twice the effort from another seed, on 25 random pairs whose surface mostly stays intact, ended over 0.1 eV lower for 8 of 129 structures and as much higher for 1 (by at most 1.2 eV, or 11% of that one's binding against free atoms). It found 6 forms that the first hadn't, and missed 3. With a denser mesh (and a metal one layer thicker) or a wider sheet, the binding per atom of 12 clusters of four against free atoms moved by at most 0.09 eV (2%). Heaped less flat moved by at most 0.11 eV (10% of its mean size), but for one case whose new search missed the lowest heap, by 2.0 eV."], "members": [{"member": "Ag", "note": "Its own record lists doubts.", "r²SCAN+rVV10": 0.4, "RPBE": 0.3, "PBEsol": 0.4}, {"member": "Al", "note": "A reacted structure lies 4.3 eV lower in r²SCAN+rVV10. Its own record lists doubts.", "r²SCAN+rVV10": -0.52, "RPBE": -0.33, "PBEsol": -0.47}, {"member": "Au", "note": "Its own record lists doubts.", "r²SCAN+rVV10": 0.4, "RPBE": 0.26, "PBEsol": 0.39}, {"member": "Co", "note": "A reacted structure lies 1.1 eV lower in r²SCAN+rVV10. Its own record lists doubts.", "r²SCAN+rVV10": 0.9, "RPBE": 0.92}, {"member": "Cu", "note": "Its own record lists doubts.", "r²SCAN+rVV10": 0.57, "RPBE": 0.51, "PBEsol": 0.56}, {"member": "Mg", "note": "A reacted structure lies 4.4 eV lower in r²SCAN+rVV10. Its own record lists doubts.", "r²SCAN+rVV10": -0.64, "PBEsol": -0.59}, {"member": "Mo", "note": "A reacted structure lies 6.7 eV lower in r²SCAN+rVV10. Its own record lists doubts.", "r²SCAN+rVV10": 1.45, "PBEsol": 1.45}, {"member": "Ni", "note": "A reacted structure lies 0.4 eV lower in r²SCAN+rVV10. Its own record lists doubts.", "r²SCAN+rVV10": 0.74, "RPBE": 0.68}, {"member": "Pd", "note": "A reacted structure lies 0.6 eV lower in r²SCAN+rVV10. Its own record lists doubts.", "r²SCAN+rVV10": 0.52, "RPBE": 0.39, "PBEsol": 0.52}, {"member": "Pt", "note": "A reacted structure lies 0.5 eV lower in r²SCAN+rVV10. Its own record lists doubts.", "r²SCAN+rVV10": 0.81, "RPBE": 0.68, "PBEsol": 0.83}, {"member": "Rh", "note": "A reacted structure lies 1.0 eV lower in r²SCAN+rVV10. Its own record lists doubts.", "r²SCAN+rVV10": 1.09, "RPBE": 0.98, "PBEsol": 1.11}, {"member": "Zn", "note": "A reacted structure lies 0.7 eV lower in r²SCAN+rVV10. Its own record lists doubts.", "r²SCAN+rVV10": -0.05, "RPBE": -0.04, "PBEsol": -0.06}], "agreement": {"margin": 0.04, "RPBE against r²SCAN+rVV10": {"on_each_member's_sign": {"agree": 9, "disagree": 0, "too_close_to_tell": 1}, "on_each_pair's_order": {"agree": 43, "disagree": 0, "too_close_to_tell": 2}, "mean_difference": -0.051, "mean_absolute_difference_as_percent_of_the_mean_size": 15.8, "mean_absolute_difference_in_changes_between_members_as_percent_of_their_mean_size": 20.2}, "PBEsol against r²SCAN+rVV10": {"on_each_member's_sign": {"agree": 10, "disagree": 0}, "on_each_pair's_order": {"agree": 43, "disagree": 0, "too_close_to_tell": 2}, "mean_difference": 0.011, "mean_absolute_difference_as_percent_of_the_mean_size": 2.6, "mean_absolute_difference_in_changes_between_members_as_percent_of_their_mean_size": 3.3}}}]}